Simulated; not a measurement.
{"formula": "Sc5RuIn2", "space_group": "Pbam", "property": "Bader charges", "method": {"name": "r²SCAN, with Bader's analysis of the density", "program": "our DFT code", "known_error": "In our tests on over 100 crystals, our DFT code's and VASP's mean charges of an element differed by 0.01 e in the median, and by about 0.3 e at most, in perchlorates, where our DFT code's match a calculation with all the electrons."}, "notes": ["Sites are numbered by element in the order of the structure's list, and are given only where an element's atoms differ by 0.05 e or more.", "A Bader charge is not an oxidation state: in a salt it's usually smaller, and in an alloy it also counts how the atoms share the space.", "Our own script averages the atoms' charges, and gives any maximum of the density on a bond between two like atoms of a non-metal or metalloid to those atoms.", "Electrons between the atoms, as in an electride, count as an atom's unless the density has a maximum there."], "caution": "The crystal's structure or ground state is in some doubt; see the notes after the results.", "values": {"mean_charges_e": {"Sc": 1.36, "Ru": -2.87, "In": -1.95}, "charges_of_unlike_sites_e": {"Sc1": 1.41, "Sc2": 1.32, "Sc3": 1.37}, "mean_basin_volumes_Å3": {"Sc": 13.2, "Ru": 35.9, "In": 35.1}}, "structure": {"cell": {"a": 6.234, "b": 11.776, "c": 4.685}, "sites": [["Sc", "2a", 0, 0, 0], ["Sc", "4g", 0.1099, 0.2822, 0], ["Sc", "4h", 0.167, 0.5943, 0.5], ["Ru", "2c", 0, 0.5, 0], ["In", "4h", 0.1339, 0.8503, 0.5]], "relaxed_in": "r²SCAN", "starting_structure": "a guess, made by putting other elements into a known structure and scaling its cell"}, "ground_state": {"method": "r²SCAN", "program": "our DFT code", "energy_above_hull_meV_per_atom": 53, "magnetic_order": "none"}, "notes_on_the_results": {"notes": ["The remaining notes are on the crystal's structure and ground state.", "The crystal's relaxation moved far from the starting structure."]}, "run_times": {"this_property": ["Our DFT code, r²SCAN single point with Bader charges (16 atoms, 252 k-points): 26 s on 16 vCPUs (Intel Xeon)."]}}